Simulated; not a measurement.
{"material": "P6₃mc GaN(10-10) on I-42d MgGeAs₂(100)", "family": "junctions of semiconductors and insulators", "design": {"substrate": "MgGeAs2", "film": "GaN", "fit": 1}, "method": "One abrupt interface between two stoichiometric slabs in vacuum, at 0 K, with the film strained to the substrate. Indices are on the axes of each space group's standard setting. Each crystal was relaxed beforehand in r²SCAN+rVV10 in VASP. The learned potential PET-MAD ranked its faces and endings, and with D3 chose the arrangement, and but for magnetic metals and some other magnets set the film's thinning and inner displacements and each slab's far face, which DFT holds as they are. r²SCAN+rVV10 in our DFT code (PAW, 480 eV, dipole correction) relaxed up to 6 Å on each side of the interface, and the same atoms of each slab alone, for up to three pairs of endings. The values are those of the pair with the highest work of separation less the cost of its two cuts, which is the potential's less what the bare slabs gain in DFT. Band edges are those of the unstrained bulk crystals in HSE06, plus any spin–orbit shift from r²SCAN in VASP, lined up by the atoms' potentials in each slab's middle, and followed to the interface along any field there.", "check_against_measurements": {"summary": "The valence offsets were compared with published measurements on 103 pairs, whatever face was measured, and the conduction offsets on 40, many of them derived from measured gaps. They were 0.91 and 0.93 eV off (root mean square). Half of the valence offsets were within 0.38 eV, but 19 missed by over 1 eV, and the worst by 3.9 eV. Sorted afterwards, those with a face that is said to be made neutral by a partly filled plane, or with a warning of a field, did no better than predicting no change, and those with a gap of over 6 eV were about 1.2 eV off. The work and the dipole are unchecked. About a fifth of the library was added after this comparison: most of its magnets, ordered alloys and semimetals, every crystal of over 24 atoms, and those with Pr, Nd or a noble gas.", "properties": {"valence offset": {"bar": "missed, with a mean error in a change of 0.92 eV, against a bar of 0.35 and 1.76 for predicting no change", "least_change_taken_as_resolved": "0.95 eV"}, "conduction offset": {"bar": "missed, with a mean error in a change of 0.70 eV, against a bar of 0.35 and 1.42 for predicting no change", "least_change_taken_as_resolved": "0.95 eV"}}}, "warnings": ["Nothing tests how far the two crystals would react in time, or whether this interface could be grown. Other faces, endings or oxygen contents can give very different values."], "caution": "Some of these results are doubtful; see the notes after them.", "substrate": {"formula": "MgGeAs2", "space_group": "I-42d", "lattice_lengths_A": [5.944, 5.944, 11.071], "face": "(100)", "cells_in_the_ending": 1, "outer_planes_before_relaxing": "MgGe, As₄ at 1.5 Å, Mg₂Ge₂ at 3.0 Å (the cut goes through a plane of Mg₂Ge₂, and leaves it partly filled, with MgGe)", "on_the_relaxed_bare_face": "each element's outermost atom lies at a depth of 0.0 Å for Ge, 1.2 Å for Mg and 1.4 Å for As", "hse06_gap_eV": 1.51, "r2scan_rvv10_gap_without_spin_orbit_coupling_eV": 1.25, "spin_orbit_coupling_included": true, "bare_ionisation_energy_eV": 4.68, "bare_electron_affinity_eV": 3.17}, "film": {"formula": "GaN", "space_group": "P6_3mc", "lattice_lengths_A": [3.182, 3.182, 5.183], "face": "(10-10)", "cells_in_the_ending": 1, "outer_planes_before_relaxing": "GaN, GaN at 0.9 Å, GaN at 2.8 Å", "on_the_relaxed_bare_face": "each element's outermost atom lies at a depth of 0.0 Å for N and 0.3 Å for Ga", "note": "The lattice lengths are the unstrained crystal's, and the bare levels the strained film's.", "hse06_gap_eV": 3.2, "r2scan_rvv10_gap_without_spin_orbit_coupling_eV": 2.32, "spin_orbit_coupling_included": true, "bare_ionisation_energy_eV": 6.58, "bare_electron_affinity_eV": 3.38}, "fit": "4 cells of GaN(10-10) on 1 of MgGeAs₂(100), with [1-21-3] along [010], in 65.8 Å² and 176 atoms; the film is strained by +3.3% and −3.5% in the plane and +0.3% along its normal", "values": {"valence_offset_eV": -1.23, "conduction_offset_eV": 0.46, "work_of_separation_J_per_m2": 1.59, "shortest_distance_across_A": 1.98, "interface_dipole_eV": 0.68, "alignment": "straddling (type I), with the lower conduction edge in MgGeAs₂ and the higher valence edge in MgGeAs₂"}, "standard_errors": {"work_of_separation_J_per_m2": 0.04, "valence_offset_eV": 0.42, "conduction_offset_eV": 0.42, "interface_dipole_eV": 0.7, "shortest_distance_across_A": 0.01}, "definitions": {"valence_offset_eV": "The film's valence edge less the substrate's.", "conduction_offset_eV": "The film's conduction edge less the substrate's.", "work_of_separation_J_per_m2": "The energy to part the interface into two relaxed slabs, with the film still strained.", "shortest_distance_across_A": "The shortest distance between an atom of the substrate and one of the film.", "interface_dipole_eV": "How far joining raises the film's levels against the substrate's, from where a common vacuum level puts them.", "standard_errors": "Rough allowances for tied endings, a field in a slab, charge in r²SCAN's bands or a semimetal's gap on the k-mesh. They aren't statistical, and leave out the method's own error."}, "search": ["the learned potential PET-MAD, with D3's dispersion, relaxed 64 placings of 2 pairs of endings, and has a work of separation of 1.62 J/m² for this one", "MgGeAs₂ ends, before relaxing and in one cell of its face, in MgGe, As₄ at 1.5 Å, Mg₂Ge₂ at 3.0 Å (the cut goes through a plane of Mg₂Ge₂, and leaves it partly filled, with MgGe)", "GaN ends, before relaxing and in one cell of its face, in GaN, GaN at 0.9 Å, GaN at 2.8 Å"], "other_endings": ["in the same DFT with MgGeAs₂ ending in As₂, Mg₂Ge₂ at 1.5 Å, As₄ at 3.0 Å (the cut goes through a plane of As₄, and leaves it partly filled, with As₂), which ranks 0.00 J/m² behind: valence offset −2.06 eV, conduction offset −0.37 eV, dipole −0.73 eV and work of separation 1.52 J/m², with a bare ionisation energy of 5.25 eV for MgGeAs₂ and N–As nearest across (its joined cell's furthest atom, of Mg, moved 2.18 Å; less sure, for a rearranged joined cell)", "another pair of endings ties with the first, in this ranking or in the potential's alone, so its values could have come first"], "bonding": "shortest distance across 1.98 Å (N–Ge, the film's atom first); contacts within 1.17 times their covalent radii and 0.7 Å of both atoms' shortest: N–Ge 1.5 per nm² at 1.98 Å, N–As 1.5 per nm² at 2.00 Å, N–Mg 3.0 per nm² at 2.07–2.20 Å, Ga–As 4.6 per nm² at 2.43–2.59 Å, Ga–Mg 1.5 per nm² at 2.60 Å, Ga–Ge 1.5 per nm² at 2.61 Å", "structure": {"cell_A": [[5.944, 0.0, 0.0], [0.0, 11.071, 0.0], [0.0, 0.0, 56.0]], "symbols": "Mg Ge As As As As Mg Mg Ge Ge As As As As Mg Mg Ge Ge As As As As Mg Mg Ge Ge As As As As Mg Mg Ge Ge As As As As Mg Mg Ge Ge As As As As Mg Mg Ge Ge As As As As Mg Mg Ge Ge As As As As Mg Ge Ga N Ga N Ga N Ga N Ga N Ga N Ga N Ga N Ga N Ga N Ga N Ga N Ga N Ga N Ga N Ga N Ga N Ga N Ga N Ga N Ga N Ga N Ga N Ga N Ga N Ga N Ga N Ga N Ga N Ga N Ga N Ga N Ga N Ga N Ga N Ga N Ga N Ga N Ga N Ga N Ga N Ga N Ga N Ga N Ga N Ga N Ga N Ga N Ga N Ga N Ga N Ga N Ga N Ga N Ga N Ga N", "substrate_atoms": 64, "positions_from_the_learned_potential_A": [[0.3, 10.85, 8.69], [5.2, 6.56, 6.9], [5.16, 4.82, 8.5], [2.0, 1.57, 8.43], [0.97, 6.61, 8.67], [4.22, 9.34, 8.68], [3.05, 5.48, 10.0], [0.19, 2.73, 9.97], [2.98, 0.03, 10.01], [5.84, 8.23, 10.2], [1.45, 9.69, 11.39], [4.52, 6.86, 11.66], [4.36, 1.4, 11.53], [1.51, 4.16, 11.7], [5.94, 0.0, 13.06], [2.97, 8.3, 13.06], [5.94, 5.54, 13.06], [2.97, 2.77, 13.06], [4.46, 4.15, 14.4], [1.63, 1.38, 14.55], [1.34, 6.92, 14.55], [4.46, 9.69, 14.69], [2.97, 5.54, 16.03], [5.94, 2.77, 16.03], [2.97, 0.0, 16.03], [5.94, 8.3, 16.03], [1.49, 9.69, 17.37], [4.61, 6.92, 17.52], [4.31, 1.38, 17.52], [1.49, 4.15, 17.67], [5.94, 0.0, 19.01], [2.97, 8.3, 19.01], [5.94, 5.54, 19.01], [2.97, 2.77, 19.01], [4.46, 4.15, 20.35], [1.63, 1.38, 20.49], [1.34, 6.92, 20.49], [4.46, 9.69, 20.64], [2.97, 5.54, 21.98], [5.94, 2.77, 21.98], [2.97, 0.0, 21.98], [5.94, 8.3, 21.98], [1.49, 9.69, 23.32], [4.61, 6.92, 23.46], [4.31, 1.38, 23.46], [1.49, 4.15, 23.61], [5.94, 0.0, 24.95], [2.97, 8.3, 24.95], [5.94, 5.54, 24.95], [2.97, 2.77, 24.95], [4.44, 4.1, 26.31], [1.7, 1.42, 26.54], [1.38, 6.83, 26.5], [4.48, 9.7, 26.46], [2.71, 5.08, 28.1], [0.03, 2.79, 28.08], [3.08, 10.96, 27.91], [5.86, 8.31, 27.81], [1.38, 9.9, 29.19], [4.31, 6.94, 29.22], [4.42, 1.22, 29.59], [0.01, 5.09, 29.41], [1.17, 7.34, 30.2], [2.63, 2.92, 29.95], [3.53, 1.63, 48.82], [2.02, 0.66, 49.1], [0.71, 1.73, 48.28], [5.02, 0.66, 48.2], [2.91, 3.09, 46.3], [1.27, 2.04, 46.36], [5.91, 3.11, 45.44], [4.25, 2.05, 45.43], [3.67, 1.72, 43.6], [2.02, 0.66, 43.6], [0.7, 1.72, 42.67], [4.99, 0.66, 42.66], [2.93, 3.1, 40.83], [1.27, 2.04, 40.84], [5.9, 3.1, 39.91], [4.25, 2.04, 39.9], [3.67, 1.72, 38.07], [2.02, 0.66, 38.08], [0.7, 1.72, 37.14], [4.99, 0.66, 37.14], [2.92, 3.09, 35.31], [1.27, 2.03, 35.3], [5.91, 3.09, 34.38], [4.25, 2.03, 34.36], [3.69, 1.71, 32.54], [2.03, 0.61, 32.5], [0.84, 1.79, 31.47], [5.01, 0.75, 31.42], [5.01, 9.93, 48.82], [3.51, 8.97, 49.1], [2.2, 10.04, 48.28], [0.56, 8.96, 48.2], [4.4, 0.32, 46.3], [2.75, 10.35, 46.36], [1.45, 0.34, 45.44], [5.74, 10.35, 45.43], [5.16, 10.02, 43.6], [3.5, 8.96, 43.6], [2.18, 10.02, 42.67], [0.53, 8.96, 42.66], [4.41, 0.33, 40.83], [2.76, 10.35, 40.84], [1.44, 0.33, 39.91], [5.73, 10.35, 39.9], [5.16, 10.02, 38.07], [3.5, 8.96, 38.08], [2.18, 10.02, 37.14], [0.53, 8.96, 37.14], [4.41, 0.33, 35.3], [2.75, 10.36, 35.3], [1.42, 0.33, 34.35], [5.7, 10.36, 34.29], [5.16, 10.0, 32.4], [3.51, 8.99, 32.5], [2.05, 9.92, 31.67], [0.49, 8.8, 31.71], [0.55, 7.17, 48.82], [4.99, 6.2, 49.1], [3.68, 7.27, 48.28], [2.05, 6.2, 48.2], [5.88, 8.63, 46.3], [4.24, 7.58, 46.36], [2.94, 8.65, 45.44], [1.28, 7.58, 45.43], [0.7, 7.25, 43.6], [4.99, 6.2, 43.6], [3.67, 7.25, 42.67], [2.02, 6.19, 42.66], [5.9, 8.64, 40.83], [4.24, 7.58, 40.84], [2.93, 8.64, 39.91], [1.27, 7.58, 39.9], [0.7, 7.25, 38.07], [4.99, 6.2, 38.08], [3.67, 7.25, 37.14], [2.02, 6.19, 37.14], [5.89, 8.67, 35.32], [4.26, 7.59, 35.31], [2.94, 8.65, 34.39], [1.3, 7.59, 34.51], [0.71, 7.21, 32.76], [5.02, 6.14, 32.64], [3.74, 7.22, 31.73], [2.07, 6.3, 31.75], [2.04, 4.4, 48.82], [0.53, 3.43, 49.1], [5.17, 4.5, 48.28], [3.53, 3.43, 48.2], [1.42, 5.86, 46.3], [5.73, 4.81, 46.36], [4.42, 5.88, 45.44], [2.77, 4.81, 45.43], [2.18, 4.49, 43.6], [0.53, 3.43, 43.6], [5.16, 4.49, 42.67], [3.5, 3.43, 42.66], [1.44, 5.87, 40.83], [5.73, 4.81, 40.84], [4.41, 5.87, 39.91], [2.76, 4.81, 39.9], [2.18, 4.49, 38.07], [0.53, 3.43, 38.08], [5.16, 4.49, 37.14], [3.5, 3.43, 37.14], [1.44, 5.85, 35.35], [5.73, 4.79, 35.32], [4.39, 5.84, 34.44], [2.74, 4.8, 34.4], [2.16, 4.55, 32.54], [0.54, 3.42, 32.56], [5.17, 4.47, 31.62], [3.47, 3.44, 31.65]], "relaxed_positions_A": [[0.3, 10.85, 8.69], [5.2, 6.56, 6.9], [5.16, 4.82, 8.5], [2.0, 1.57, 8.43], [0.97, 6.61, 8.67], [4.22, 9.34, 8.68], [3.05, 5.48, 10.0], [0.19, 2.73, 9.97], [2.98, 0.03, 10.01], [5.84, 8.23, 10.2], [1.45, 9.69, 11.39], [4.52, 6.86, 11.66], [4.36, 1.4, 11.53], [1.51, 4.16, 11.7], [5.94, 0.0, 13.06], [2.97, 8.3, 13.06], [5.94, 5.54, 13.06], [2.97, 2.77, 13.06], [4.46, 4.15, 14.4], [1.63, 1.38, 14.55], [1.34, 6.92, 14.55], [4.46, 9.69, 14.69], [2.97, 5.54, 16.03], [5.94, 2.77, 16.03], [2.97, 0.0, 16.03], [5.94, 8.3, 16.03], [1.49, 9.69, 17.37], [4.61, 6.92, 17.52], [4.31, 1.38, 17.52], [1.49, 4.15, 17.67], [5.94, 0.0, 19.01], [2.97, 8.3, 19.01], [5.94, 5.54, 19.01], [2.97, 2.77, 19.01], [4.46, 4.15, 20.35], [1.63, 1.38, 20.49], [1.34, 6.92, 20.49], [4.46, 9.69, 20.64], [2.97, 5.54, 21.98], [5.94, 2.77, 21.98], [2.97, 0.0, 21.98], [5.94, 8.3, 21.98], [1.49, 9.69, 23.32], [4.61, 6.92, 23.46], [4.31, 1.38, 23.46], [1.49, 4.15, 23.61], [5.94, 0.0, 24.95], [2.97, 8.3, 24.95], [5.94, 5.54, 24.95], [2.97, 2.77, 24.95], [4.45, 4.09, 26.3], [1.71, 1.42, 26.54], [1.38, 6.83, 26.5], [4.49, 9.69, 26.46], [2.7, 5.09, 28.09], [0.04, 2.8, 28.07], [3.08, 10.95, 27.91], [5.86, 8.31, 27.8], [1.36, 9.93, 29.19], [4.32, 6.93, 29.22], [4.42, 1.22, 29.57], [0.03, 5.08, 29.43], [1.18, 7.35, 30.22], [2.64, 2.93, 29.94], [3.53, 1.63, 48.83], [2.02, 0.66, 49.1], [0.71, 1.73, 48.29], [5.02, 0.66, 48.21], [2.91, 3.09, 46.31], [1.27, 2.04, 46.37], [5.91, 3.11, 45.45], [4.25, 2.04, 45.43], [3.67, 1.71, 43.6], [2.01, 0.66, 43.61], [0.7, 1.72, 42.68], [4.99, 0.66, 42.67], [2.93, 3.1, 40.84], [1.27, 2.04, 40.85], [5.9, 3.1, 39.91], [4.24, 2.04, 39.91], [3.67, 1.71, 38.08], [2.01, 0.66, 38.08], [0.7, 1.72, 37.15], [4.99, 0.66, 37.14], [2.92, 3.09, 35.31], [1.28, 2.02, 35.31], [5.91, 3.09, 34.38], [4.25, 2.03, 34.36], [3.69, 1.71, 32.54], [2.04, 0.62, 32.51], [0.85, 1.8, 31.46], [5.02, 0.75, 31.42], [5.01, 9.93, 48.83], [3.51, 8.96, 49.1], [2.2, 10.03, 48.29], [0.56, 8.96, 48.21], [4.4, 0.32, 46.31], [2.75, 10.34, 46.37], [1.45, 0.34, 45.45], [5.74, 10.35, 45.43], [5.15, 10.02, 43.6], [3.5, 8.96, 43.61], [2.18, 10.02, 42.68], [0.53, 8.96, 42.67], [4.41, 0.33, 40.84], [2.76, 10.34, 40.85], [1.44, 0.33, 39.91], [5.73, 10.34, 39.91], [5.15, 10.02, 38.08], [3.5, 8.96, 38.08], [2.18, 10.02, 37.15], [0.53, 8.96, 37.14], [4.41, 0.33, 35.3], [2.75, 10.35, 35.31], [1.43, 0.33, 34.35], [5.71, 10.37, 34.3], [5.15, 10.0, 32.4], [3.5, 8.99, 32.51], [2.05, 9.92, 31.66], [0.49, 8.8, 31.72], [0.55, 7.16, 48.83], [4.99, 6.2, 49.1], [3.68, 7.27, 48.29], [2.04, 6.19, 48.21], [5.88, 8.62, 46.31], [4.24, 7.58, 46.37], [2.94, 8.64, 45.45], [1.28, 7.58, 45.43], [0.7, 7.25, 43.6], [4.99, 6.19, 43.61], [3.67, 7.25, 42.68], [2.01, 6.19, 42.67], [5.9, 8.63, 40.84], [4.24, 7.58, 40.85], [2.93, 8.64, 39.91], [1.27, 7.58, 39.91], [0.7, 7.25, 38.08], [4.99, 6.19, 38.08], [3.67, 7.25, 37.15], [2.01, 6.19, 37.14], [5.89, 8.67, 35.32], [4.26, 7.59, 35.32], [2.94, 8.65, 34.39], [1.31, 7.59, 34.53], [0.7, 7.22, 32.77], [5.02, 6.15, 32.65], [3.75, 7.22, 31.72], [2.07, 6.31, 31.77], [2.04, 4.4, 48.83], [0.53, 3.43, 49.1], [5.17, 4.5, 48.29], [3.53, 3.43, 48.21], [1.42, 5.86, 46.31], [5.73, 4.81, 46.37], [4.42, 5.88, 45.45], [2.77, 4.81, 45.43], [2.18, 4.48, 43.6], [0.53, 3.42, 43.61], [5.15, 4.48, 42.68], [3.5, 3.42, 42.67], [1.44, 5.87, 40.84], [5.73, 4.81, 40.85], [4.41, 5.87, 39.91], [2.76, 4.81, 39.91], [2.18, 4.48, 38.08], [0.53, 3.42, 38.08], [5.15, 4.48, 37.15], [3.5, 3.42, 37.14], [1.44, 5.85, 35.35], [5.73, 4.79, 35.34], [4.39, 5.84, 34.44], [2.74, 4.8, 34.41], [2.16, 4.56, 32.54], [0.55, 3.42, 32.57], [5.17, 4.47, 31.64], [3.48, 3.45, 31.66]], "largest_force_eV_per_A": 0.067}, "notes_on_the_results": {"known_limit": "Our DFT code often warns that a k-mesh, which is shifted off Γ, lacks the crystal's symmetry. For 107 bulk crystals with that warning, the HSE06 gaps were within 0.1 eV of VASP's. Its effect on the slabs is untested. ", "warnings": ["MgGeAs₂'s bare levels, and so the dipole, are those of its partly filled plane, and may be far from a real surface's. So may the line-up, where the crystals hardly bond.", "The joined cell has rearranged, moving an atom of Mg in MgGeAs₂ by 2.1 Å, and another search could end elsewhere.", "The crystals have begun to react or mix, and the values include that. These atoms have lost at least half of their shortest bonds to their own crystal, and are bonded to the other: 1 Ge of MgGeAs₂ (from As to N).", "Alone, the slab of MgGeAs₂ has rearranged, moving an atom of Ge by 1.5 Å. Its bare levels are that slab's, and the work is measured against it."]}, "run_times": ["structure search with the learned potential PET-MAD and D3 (176 atoms): 736 s on 16 vCPUs (AMD EPYC).", "r²SCAN+rVV10 potentials and edges of a bulk crystal in our DFT code, 2 runs (4 to 8 atoms): 6 s each on 16 vCPUs (AMD EPYC, Intel Xeon).", "HSE06 band edges of a bulk crystal in our DFT code, 2 runs (4 to 8 atoms): 9 to 21 s each on 16 vCPUs (AMD EPYC, Intel Xeon).", "r²SCAN+rVV10 relaxation of a slab in our DFT code, 5 runs (64 to 176 atoms): 224 to 1,022 s each on 16 vCPUs (AMD EPYC, Intel Xeon).", "r²SCAN+rVV10 single point of a slab in our DFT code, 5 runs (64 to 176 atoms): 35 to 592 s each on 16 vCPUs (AMD EPYC, Intel Xeon)."]}